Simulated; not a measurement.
{"subject": "Diffusion of Ca along the coincidence interface of Rh(111) with Al-terminated α-Al2O3(0001)", "series": ["Solutes and the host's own atoms diffusing along the coincidence interface of Rh(111) with Al-terminated α-Al2O3(0001), in which the moving element changes", "Diffusion of Ca along interfaces of Rh (fcc), in which the liner or cap changes"], "method": "Plane-wave PAW r²SCAN, at a cutoff of 540 eV, with no spin–orbit coupling, zero-point energy, tunnelling or entropy. The periodic cell has 164 sites and one defect, 9.3 Å from its images. Its size is fixed, as are the atoms at its second interface, 15.2 Å away through the Rh and 9.7 Å on the other side. The perfect crystal's cell has 108 sites, and meshes that are about as dense. A learned potential proposed the defect's forms and the hops between them, some of several atoms at once, from 4.5 Å into the Rh, where heights are negative, to 1.0 Å beyond the interface. The guest wasn't tried on the sites of the Al2O3 or inside that, where it may lie lower. An optimiser of ours then relaxed on r²SCAN's forces the forms that might be lowest, and the forms and saddles of the lowest routes, aiming at 0.03 eV/Å, on 6 k-points and with a Gaussian smearing of 0.25 eV. Those runs had no spin. It passed by those of the host's hops that the potential, corrected by the case's DFT results, put about 0.3 eV or more under their route's top. Hops in which atoms pass from site to site in a ring round the cell were left out. Each relaxed hop was traced from end to end, in steps that move no atom by more than about 1 Å, so a short one may have no points but its ends and its top. No frequencies were calculated. Each energy is a single point on 33 k-points, with a search for lower electronic states, extrapolated from a smearing of 0.15 eV. There the program solves a few k-points and interpolates to the rest, and the search's trials take a coarser mesh. The other methods are such single points on r²SCAN's deciding structures, on 33 k-points, scaled to their own volume of Rh: PBEsol (510 eV, lengths × 0.9943) and RPBE (510 eV, lengths × 1.0142). Lengths, charges and moments are r²SCAN's. A route is a chain of hops that carries Ca on without end, at least partly along the named direction, and its migration barrier is its highest point over that defect's lowest form. A guest and its vacancy or extra atom travel together, within about half the cell's width, so routes on which they part are left out. Each activation energy counts from the lowest state in its own cell, so where the interface binds the mover it can have a higher one than the crystal and still carry more. An activation energy adds the cost of forming that defect from the lowest state of Ca in the same cell, with the host's atoms taken from or given to the perfect crystal.", "known_errors": "In random cases without a gap, a second search, twice as hard and on another potential, changed the easiest direction's value by 0.03 eV on average (2% of the mean value), and by over 0.1 eV in 4 of 32, and the other direction's by 0.02 eV on average (1% of the mean value), and by over 0.1 eV in 3 of 32. In tests, mostly of metals' grain boundaries, a new search in a cell of about twice the area changed the easiest direction's value by 0.15 eV on average (8% of the mean value), and by over 0.1 eV in 7 of 12, and the other direction's by 0.13 eV on average (6% of the mean value), and by over 0.1 eV in 3 of 11. One ordered boundary or interface at 0 K isn't a real one, which is more disordered and has many routes.", "lab_check": "This sort missed its lab check, of activation energies along wires' interfaces. Differences between liners or caps were off by 0.39 eV, or 128% of their measured size. Real liners and caps are often amorphous, and ours are crystals.", "clean_interface": {"method": "r²SCAN", "surface_cells_of_wire_and_partner": [3, 1], "angle_between_their_shortest_lattice_vectors_deg": 30.0, "wire_strain_percent": 0, "partner_principal_strains_percent": [-2.2, -2.2], "wire_thickness_A": 15.2, "partner_thickness_A": 9.7, "wire_atoms_in_a_full_layer": 12, "wire_atoms_added_at_the_interface": 0, "wires_outer_layers": [{"atoms": 12, "spacing_from_the_partners_first_layer_A": 1.94}], "pairs_across_the_interface": {"Rh-Al": {"shortest_A": 2.54, "within_3.16_A": {"pairs_per_nm2": 16.0, "mean_A": 2.54}}, "Rh-O": {"shortest_A": 2.33, "within_2.5_A": {"pairs_per_nm2": 16.0, "mean_A": 2.33}}}, "work_of_separation_J_m2": 1.43, "work_of_parting_one_layer_within_the_wire_J_m2": 4.7, "found_by": "learned potentials' searches over translations and the number of the wire's atoms, with the lowest forms relaxed in r²SCAN. The orientation and termination were chosen, and the interface was kept sharp.", "works_between_the_materials": "They're of this form in a slab with the oxide's far face bare, since a second interface raises them."}, "in_the_perfect_crystal": [{"defect": "Ca on a site", "searched": {"PET-MAD": {"starts": 5, "forms": 1}, "r²SCAN": {"forms": 1}}, "forms": [{"form": "A", "Ca": {"neighbours_A": {"Rh": [2.75, 2.75, 2.75, 2.75, 2.75, 2.75, 2.75, 2.75, 2.75, 2.75, 2.75, 2.75]}, "next_atom_beyond_those_A": 3.78, "Voronoi_volume_A3": 14.8, "from_the_nearest_Rh_site_A": 0.0, "Bader_charge_e": 1.2}, "over_the_lowest_form_eV": {"r²SCAN": 0.0}}], "lowest_form_over_the_lowest_state_of_Ca_here_eV": {"r²SCAN": 0.0, "PBEsol": 0.0, "RPBE": 0.0}}, {"defect": "Ca in place of Rh, with one Rh vacancy", "searched": {"PET-MAD": {"starts": 20, "forms": 5, "paths": 8}, "r²SCAN": {"forms": 2, "paths": 2}}, "forms": [{"form": "A", "Ca": {"neighbours_A": {"Rh": [2.66, 2.66, 2.66, 2.66, 2.77, 2.77, 2.9, 2.9, 2.9, 2.9, 3.04]}, "next_atom_beyond_those_A": 3.49, "Voronoi_volume_A3": 16.9, "from_the_nearest_Rh_site_A": 0.37, "Bader_charge_e": 1.24}, "emptiest_Rh_site_before_it_was_emptied": {"neighbours_A": {"Rh": [2.69, 2.69, 2.69, 2.69, 2.69, 2.69, 2.69, 2.69, 2.69, 2.69, 2.69, 2.69]}, "next_atom_beyond_those_A": 3.8, "Voronoi_volume_A3": 13.7}, "nearest_atom_to_that_site_now_A": 2.32, "Ca_to_that_A": 2.32, "over_the_lowest_form_eV": {"r²SCAN": 0.0}}, {"form": "B", "Ca": {"neighbours_A": {"Rh": [2.75, 2.75, 2.75, 2.75, 2.75, 2.76, 2.76, 2.76, 2.76, 2.77, 2.77, 2.77]}, "next_atom_beyond_those_A": 3.77, "Voronoi_volume_A3": 14.8, "from_the_nearest_Rh_site_A": 0.02, "Bader_charge_e": 1.2}, "emptiest_Rh_site_before_it_was_emptied": {"neighbours_A": {"Rh": [2.69, 2.69, 2.69, 2.69, 2.69, 2.69, 2.69, 2.69, 2.69, 2.69, 2.69, 2.69]}, "next_atom_beyond_those_A": 3.8, "Voronoi_volume_A3": 13.7}, "nearest_atom_to_that_site_now_A": 2.59, "Ca_to_that_A": 4.64, "over_the_lowest_form_eV": {"r²SCAN": 0.44}}], "lowest_form_over_the_lowest_state_of_Ca_here_eV": {"r²SCAN": 1.36, "PBEsol": 1.56, "RPBE": 1.24}, "main_hops": [{"hop": 1, "between_forms": ["A", "A"], "atoms_that_move_A": [["Ca", 1.96]], "Ca_at_the_top": {"neighbours_A": {"Rh": [2.53, 2.53, 2.54, 2.54]}, "next_atom_beyond_those_A": 3.0, "Voronoi_volume_A3": 18.2, "Bader_charge_e": 1.24}, "top_over_its_two_ends_eV": {"r²SCAN": [0.33, 0.33]}, "top_over_the_lowest_form_eV": {"r²SCAN": 0.33}}, {"hop": 2, "between_forms": ["A", "B"], "atoms_that_move_A": [["Rh", 2.55]], "Rh_at_the_top": {"neighbours_A": {"Rh": [2.45, 2.46, 2.48, 2.48]}, "next_atom_beyond_those_A": 2.88, "Voronoi_volume_A3": 17.2, "Bader_charge_e": 0.0}, "top_over_its_two_ends_eV": {"r²SCAN": [1.8, 1.36]}, "top_over_the_lowest_form_eV": {"r²SCAN": 1.8}}], "lowest_route_in_any_direction": {"hops_in_a_repeat": 7, "repeat_A": 2.69, "highest_hop": 2, "migration_barrier_eV": {"r²SCAN": 1.8, "PBEsol": 1.95, "RPBE": 1.67}}}, {"defect": "Ca as an interstitial, or on a site beside an interstitial Rh atom", "not_calculated": "The learned potential put this defect's forms, and any routes that it found, over 1 eV above another's."}], "at_the_interface": [{"defect": "Ca on a site", "searched": {"PET-MAD": {"starts": 20, "forms": 5}, "r²SCAN": {"forms": 1}}, "forms": [{"form": "A", "Ca": {"height_A": -0.58, "neighbours_A": {"O": [2.11]}, "next_atom_beyond_those_A": 2.74, "Voronoi_volume_A3": 15.4, "from_the_nearest_Rh_site_A": 0.4, "moment_muB": -0.0}, "host_atoms_well_off_their_sites": 1, "over_the_lowest_form_eV": {"r²SCAN": 0.0}}]}, {"defect": "Ca in place of Rh, with one Rh vacancy", "searched": {"PET-MAD": {"starts": 82, "forms": 60, "paths": 182}, "r²SCAN": {"forms": 8, "paths": 8, "further_tops_looked_at": 4}}, "forms": [{"form": "A", "Ca": {"height_A": -0.41, "neighbours_A": {"O": [2.15, 2.35], "Rh": [2.57, 2.59]}, "next_atom_beyond_those_A": 2.89, "Voronoi_volume_A3": 17.2, "from_the_nearest_Rh_site_A": 1.19, "Bader_charge_e": 1.41, "moment_muB": 0.0}, "emptiest_Rh_site_before_it_was_emptied": {"height_A": -0.97, "neighbours_A": {"O": [2.33], "Al": [2.54], "Rh": [2.61, 2.61, 2.62, 2.62, 2.66, 2.67, 2.71, 2.84, 2.84]}, "next_atom_beyond_those_A": 3.47, "Voronoi_volume_A3": 13.5}, "nearest_atom_to_that_site_now_A": 1.66, "Ca_to_that_A": 1.66, "host_atoms_well_off_their_sites": 1, "over_the_lowest_form_eV": {"r²SCAN": 0.0}}, {"form": "B", "Ca": {"height_A": -0.59, "neighbours_A": {"O": [2.11]}, "next_atom_beyond_those_A": 2.75, "Voronoi_volume_A3": 15.4, "from_the_nearest_Rh_site_A": 0.4, "Bader_charge_e": 1.33, "moment_muB": -0.0}, "emptiest_Rh_site_before_it_was_emptied": {"height_A": -0.97, "neighbours_A": {"O": [2.33], "Al": [2.54], "Rh": [2.61, 2.61, 2.62, 2.62, 2.66, 2.67, 2.71, 2.84, 2.84]}, "next_atom_beyond_those_A": 3.47, "Voronoi_volume_A3": 13.5}, "nearest_atom_to_that_site_now_A": 2.34, "Ca_to_that_A": 4.61, "host_atoms_well_off_their_sites": 1, "over_the_lowest_form_eV": {"r²SCAN": 1.04}}], "main_hops": [{"hop": 1, "between_forms": ["one that isn't listed", "one that isn't listed"], "atoms_that_move_A": [["Rh", 2.56], ["Rh", 2.5]], "Rh_at_the_top": {"height_A": -1.05, "neighbours_A": {"Rh": [2.44, 2.47, 2.48, 2.81, 2.82], "Al": [2.66], "O": [2.8, 2.84], "Ca": [2.97]}, "next_atom_beyond_those_A": 3.26, "Voronoi_volume_A3": 16.4, "Bader_charge_e": -0.09, "moment_muB": 0.05}, "top_over_the_lowest_form_eV": {"r²SCAN": 2.25}}, {"hop": 2, "between_forms": ["one that isn't listed", "one that isn't listed"], "atoms_that_move_A": [["Rh", 2.5]], "Rh_at_the_top": {"height_A": -1.86, "neighbours_A": {"Rh": [2.49, 2.5, 2.54, 2.54, 2.69, 3.02, 3.05], "Al": [2.71], "Ca": [2.91]}, "next_atom_beyond_those_A": 3.31, "Voronoi_volume_A3": 16.8, "Bader_charge_e": -0.26, "moment_muB": 0.26}, "top_over_the_lowest_form_eV": {"r²SCAN": 2.25}}, {"hop": 3, "between_forms": ["one that isn't listed", "one that isn't listed"], "atoms_that_move_A": [["Rh", 2.5]], "Rh_at_the_top": {"height_A": -1.83, "neighbours_A": {"Rh": [2.49, 2.5, 2.55, 2.55, 2.68, 3.04, 3.08], "Al": [2.71], "Ca": [2.88]}, "next_atom_beyond_those_A": 3.28, "Voronoi_volume_A3": 16.8, "Bader_charge_e": -0.25, "moment_muB": 0.27}, "top_over_the_lowest_form_eV": {"r²SCAN": 2.26}}, {"hop": 4, "between_forms": ["A", "B"], "atoms_that_move_A": [["Rh", 2.78], ["Ca", 1.07]], "Ca_at_the_top": {"height_A": -0.42, "neighbours_A": {"O": [2.11]}, "next_atom_beyond_those_A": 2.54, "Voronoi_volume_A3": 16.2, "Bader_charge_e": 1.39, "moment_muB": 0.0}, "top_over_its_two_ends_eV": {"r²SCAN": [2.32, 1.28]}, "top_over_the_lowest_form_eV": {"r²SCAN": 2.32}}], "lowest_route_along_[-101]": {"hops_in_a_repeat": 14, "repeat_A": {"[-101]": 4.03, "[1-21]": 2.33}, "highest_hop": 4, "migration_barrier_eV": {"r²SCAN": 2.32, "PBEsol": 2.53, "RPBE": 2.05}}, "lowest_route_along_[1-21]": {"hops_in_a_repeat": 14, "repeat_A": {"[-101]": 4.03, "[1-21]": 2.33}, "highest_hop": 4, "migration_barrier_eV": {"r²SCAN": 2.32, "PBEsol": 2.53, "RPBE": 2.05}}}, {"defect": "Ca as an interstitial, or on a site beside an interstitial Rh atom", "not_calculated": "The learned potential put this defect's forms, and any routes that it found, over 1 eV above another's."}], "no_result": "These searches give no activation energy along the interface, since its energies there include the clean cell's own gain.", "run_times": ["search for forms and paths on the learned potential PET-MAD, 15 runs (107 to 164 atoms): 2 to 2,665 s each on 8 vCPUs (AMD EPYC, Intel Xeon).", "search for forms and paths on the learned potential PET-MAD, 2 runs (163 to 165 atoms): 3,336 to 3,883 s each on 16 vCPUs (AMD EPYC, Intel Xeon).", "force constants on the learned potential PET-MAD, from which DFT's optimiser starts, 6 runs (163 to 164 atoms): 43 to 294 s each on 8 vCPUs (AMD EPYC, Intel Xeon).", "r²SCAN relaxations of forms, paths and saddles in the DFT code, 9 runs (163 to 164 atoms): 17 to 128 s each on one H100.", "r²SCAN single point, with a search for lower electronic states, in the DFT code, 12 runs (107 to 164 atoms): 40 to 150 s each on one H100.", "PBEsol stresses of the perfect crystal, for its lattice, in the DFT code (1 atoms): 6 s on 16 vCPUs (AMD EPYC).", "PBEsol single point, with a search for lower electronic states, in the DFT code, 7 runs (107 to 164 atoms): 22 to 40 s each on one H100.", "RPBE stresses of the perfect crystal, for its lattice, in the DFT code (1 atoms): 5 s on 16 vCPUs (AMD EPYC).", "RPBE single point, with a search for lower electronic states, in the DFT code, 7 runs (107 to 164 atoms): 24 to 36 s each on one H100.", "r²SCAN single point, with a search for lower electronic states, in the DFT code, 2 runs (108 to 164 atoms): 37 to 96 s each on one H200.", "PBEsol single point, with a search for lower electronic states, in the DFT code (164 atoms): 34 s on one H200.", "RPBE single point, with a search for lower electronic states, in the DFT code (164 atoms): 40 s on one H200.", "r²SCAN relaxations of forms, paths and saddles in the DFT code, 5 runs (107 to 108 atoms): 462 to 822 s each on 8 vCPUs (AMD EPYC 9755)."]}